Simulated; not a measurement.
{"material": "Pna2₁ MgSiN₂(010) on I-42d CuInSe₂(101)", "family": "junctions of semiconductors and insulators", "design": {"substrate": "CuInSe2", "film": "MgSiN2", "fit": 1}, "method": "One abrupt interface between two stoichiometric slabs in vacuum, at 0 K, with the film strained to the substrate. Indices are on the axes of each space group's standard setting. Each crystal was relaxed beforehand in r²SCAN+rVV10 in VASP. The learned potential PET-MAD ranked its faces and endings, and with D3 chose the arrangement, and but for magnetic metals and some other magnets set the film's thinning and inner displacements and each slab's far face, which DFT holds as they are. r²SCAN+rVV10 in our DFT code (PAW, 480 eV, dipole correction) relaxed up to 6 Å on each side of the interface, and the same atoms of each slab alone, for up to three pairs of endings. The values are those of the pair with the highest work of separation less the cost of its two cuts, which is the potential's less what the bare slabs gain in DFT. Band edges are those of the unstrained bulk crystals in HSE06, plus any spin–orbit shift from r²SCAN in VASP, lined up by the atoms' potentials in each slab's middle, and followed to the interface along any field there.", "check_against_measurements": {"summary": "The valence offsets were compared with published measurements on 103 pairs, whatever face was measured, and the conduction offsets on 40, many of them derived from measured gaps. They were 0.91 and 0.93 eV off (root mean square). Half of the valence offsets were within 0.38 eV, but 19 missed by over 1 eV, and the worst by 3.9 eV. Sorted afterwards, those with a face that is said to be made neutral by a partly filled plane, or with a warning of a field, did no better than predicting no change, and those with a gap of over 6 eV were about 1.2 eV off. The work and the dipole are unchecked. About a fifth of the library was added after this comparison: most of its magnets, ordered alloys and semimetals, every crystal of over 24 atoms, and those with Pr, Nd or a noble gas.", "properties": {"valence offset": {"bar": "missed, with a mean error in a change of 0.92 eV, against a bar of 0.35 and 1.76 for predicting no change", "least_change_taken_as_resolved": "0.95 eV"}, "conduction offset": {"bar": "missed, with a mean error in a change of 0.70 eV, against a bar of 0.35 and 1.42 for predicting no change", "least_change_taken_as_resolved": "0.95 eV"}}}, "known_limit": "Our DFT code often warns that a k-mesh, which is shifted off Γ, lacks the crystal's symmetry. For 107 bulk crystals with that warning, the HSE06 gaps were within 0.1 eV of VASP's. Its effect on the slabs is untested.", "warnings": ["Nothing tests how far the two crystals would react in time, or whether this interface could be grown. Other faces, endings or oxygen contents can give very different values."], "caution": "Some of these results are doubtful; see the notes after them.", "substrate": {"formula": "CuInSe2", "space_group": "I-42d", "lattice_lengths_A": [5.786, 5.786, 11.613], "face": "(101)", "cells_in_the_ending": 1, "outer_planes_before_relaxing": "Se, In at 0.8 Å, Se at 1.5 Å, In at 2.1 Å", "on_the_relaxed_bare_face": "each element's outermost atom lies at a depth of 0.0 Å for Se, 1.4 Å for In and 3.2 Å for Cu", "hse06_gap_eV": 0.74, "r2scan_rvv10_gap_without_spin_orbit_coupling_eV": 0.03, "spin_orbit_coupling_included": true, "bare_ionisation_energy_eV": 5.66, "bare_electron_affinity_eV": 4.92}, "film": {"formula": "MgSiN2", "space_group": "Pna2_1", "lattice_lengths_A": [5.261, 6.445, 4.974], "face": "(010)", "cells_in_the_ending": 1, "outer_planes_before_relaxing": "MgSiN, N at 0.4 Å, MgSiN at 1.7 Å, N at 2.0 Å", "on_the_relaxed_bare_face": "each element's outermost atom lies at a depth of 0.0 Å for N, 0.2 Å for Mg and 0.5 Å for Si", "note": "The lattice lengths are the unstrained crystal's, and the bare levels the strained film's.", "hse06_gap_eV": 5.59, "r2scan_rvv10_gap_without_spin_orbit_coupling_eV": 4.77, "spin_orbit_coupling_included": false, "bare_ionisation_energy_eV": 6.45, "bare_electron_affinity_eV": 0.86}, "fit": "3 cells of MgSiN₂(010) on 2 of CuInSe₂(101), with [10-1] along [11-1], in 75.1 Å² and 224 atoms; the film is strained by +0.4% and −4.8% in the plane and +1.9% along its normal", "values": {"valence_offset_eV": -1.41, "conduction_offset_eV": 3.44, "work_of_separation_J_per_m2": 0.96, "shortest_distance_across_A": 1.85, "interface_dipole_eV": -0.62, "alignment": "straddling (type I), with the lower conduction edge in CuInSe₂ and the higher valence edge in CuInSe₂"}, "standard_errors": {"work_of_separation_J_per_m2": 0.15, "interface_dipole_eV": 0.01, "shortest_distance_across_A": 0.02}, "definitions": {"valence_offset_eV": "The film's valence edge less the substrate's.", "conduction_offset_eV": "The film's conduction edge less the substrate's.", "work_of_separation_J_per_m2": "The energy to part the interface into two relaxed slabs, with the film still strained.", "shortest_distance_across_A": "The shortest distance between an atom of the substrate and one of the film.", "interface_dipole_eV": "How far joining raises the film's levels against the substrate's, from where a common vacuum level puts them.", "standard_errors": "Rough allowances for tied endings, a field in a slab, charge in r²SCAN's bands or a semimetal's gap on the k-mesh. They aren't statistical, and leave out the method's own error."}, "search": ["the learned potential PET-MAD, with D3's dispersion, relaxed 64 placings of 4 pairs of endings, and has a work of separation of 0.94 J/m² for this one", "CuInSe₂ ends, before relaxing and in one cell of its face, in Se, In at 0.8 Å, Se at 1.5 Å, In at 2.1 Å", "MgSiN₂ ends, before relaxing and in one cell of its face, in MgSiN, N at 0.4 Å, MgSiN at 1.7 Å, N at 2.0 Å"], "other_endings": ["in the same DFT with CuInSe₂ ending in Cu, Se at 0.6 Å, Cu at 1.3 Å, Se at 1.8 Å and MgSiN₂ ending in another arrangement of the same planes, which ranks 0.04 J/m² behind: valence offset −1.41 eV, conduction offset +3.44 eV, dipole −0.61 eV and work of separation 0.66 J/m², with a bare ionisation energy of 5.59 eV for CuInSe₂, a bare ionisation energy of 6.39 eV for MgSiN₂ and N–Cu nearest across (its joined cell's furthest atom, of Cu, moved 0.93 Å; less sure, for a rearranged bare slab)", "in the same DFT with CuInSe₂ ending in Cu, Se at 0.6 Å, Cu at 1.3 Å, Se at 1.8 Å, which ranks 0.19 J/m² behind: valence offset −1.51 eV, conduction offset +3.34 eV, dipole −0.65 eV and work of separation 0.77 J/m², with a bare ionisation energy of 5.59 eV for CuInSe₂ and N–Cu nearest across (its joined cell's furthest atom, of Cu, moved 0.84 Å; less sure, for a rearranged bare slab)", "another pair of endings ties with the first, in this ranking or in the potential's alone, so its values could have come first"], "bonding": "shortest distance across 1.85 Å (N–Se, the film's atom first); contacts within 1.17 times their covalent radii and 0.7 Å of both atoms' shortest: N–Se 1.3 per nm² at 1.85 Å, N–In 2.7 per nm² at 2.14–2.31 Å, Si–Se 2.7 per nm² at 2.36–2.48 Å, Si–In 1.3 per nm² at 2.55 Å, Mg–Se 1.3 per nm² at 2.93 Å", "structure": {"cell_A": [[-2.893, 6.487, 0.0], [-8.679, -6.487, 0.0], [0.0, 0.0, 60.48]], "symbols": "Cu Se Cu Se In Se In Se Cu Se Cu Se In Se In Se Cu Se Cu Se In Se In Se Cu Se Cu Se In Se In Se Cu Se Cu Se In Se In Se Cu Se Cu Se In Se In Se Cu Se Cu Se In Se In Se Cu Se Cu Se In Se In Se Cu Se Cu Se In Se In Se Cu Se Cu Se In Se In Se N Mg Si N N Si Mg N N Mg Si N N Si Mg N N Mg Si N N Si Mg N N Mg Si N N Si Mg N N Mg Si N N Si Mg N N Mg Si N N Si Mg N N Mg Si N N Si Mg N N Mg Si N N Si Mg N N Mg Si N N Si Mg N N Mg Si N N Si Mg N N Mg Si N N Si Mg N N Mg Si N N Si Mg N N Mg Si N N Si Mg N N Mg Si N N Si Mg N N Mg Si N N Si Mg N N Mg Si N N Si Mg N N Mg Si N N Si Mg N N Mg Si N N Si Mg N", "substrate_atoms": 80, "positions_from_the_learned_potential_A": [[-8.68, -5.81, 8.58], [-4.18, 2.06, 7.81], [-8.38, -3.11, 9.18], [-7.37, -0.76, 9.36], [-3.01, 1.39, 10.0], [-10.03, -3.2, 10.82], [-2.91, 5.31, 11.4], [-4.33, 0.8, 12.21], [-8.68, -3.83, 12.7], [-7.41, -1.89, 13.35], [-2.89, 0.06, 13.99], [-1.45, 1.92, 14.48], [-2.89, 3.94, 15.29], [-9.95, -0.6, 15.94], [-8.68, -5.14, 16.58], [-7.23, -3.12, 17.39], [-8.68, -1.25, 17.88], [-1.62, 0.69, 18.53], [-2.89, 2.64, 19.17], [-10.13, -1.99, 19.66], [-8.68, -6.45, 20.47], [-4.16, 1.98, 21.11], [-8.68, -2.56, 21.76], [-7.23, -0.54, 22.57], [-2.89, 1.33, 23.06], [-1.62, 3.27, 23.7], [-2.89, 5.22, 24.35], [-4.34, 0.59, 24.84], [-8.68, -3.87, 25.65], [-7.06, -1.93, 26.29], [-2.89, 0.02, 26.94], [-1.48, 2.07, 27.72], [-2.97, 3.89, 28.31], [-10.33, -0.61, 28.88], [-8.76, -5.18, 29.5], [-4.21, 2.99, 30.19], [-8.66, -0.96, 30.83], [-1.32, 0.49, 31.37], [-3.09, 2.04, 32.54], [-10.19, -0.53, 33.11], [-5.79, 0.68, 8.58], [-7.07, -4.43, 7.81], [-5.49, 3.38, 9.18], [-1.59, -0.76, 9.36], [-8.8, 1.39, 10.0], [-7.14, 3.28, 10.82], [-5.81, -1.18, 11.4], [-10.12, 0.8, 12.21], [-5.79, 2.65, 12.7], [-4.51, 4.6, 13.35], [-8.68, 0.06, 13.99], [-7.23, 1.92, 14.48], [-5.79, -2.54, 15.29], [-4.16, -0.6, 15.94], [-5.79, 1.35, 16.58], [-4.34, 3.37, 17.39], [-2.89, -1.25, 17.88], [-7.41, 0.69, 18.53], [-5.79, -3.85, 19.17], [-4.34, -1.99, 19.66], [-5.79, 0.04, 20.47], [-7.06, -4.51, 21.11], [-5.79, 3.93, 21.76], [-1.45, -0.54, 22.57], [-8.68, 1.33, 23.06], [-4.51, -3.22, 23.7], [-5.79, -1.27, 24.35], [-10.13, 0.59, 24.84], [-5.79, 2.62, 25.65], [-4.16, 4.56, 26.29], [-8.68, 0.02, 26.94], [-7.28, 2.08, 27.72], [-5.99, -2.65, 28.35], [-4.52, -0.76, 28.78], [-5.64, 1.3, 29.28], [-7.48, -3.25, 30.18], [-2.81, -1.44, 30.66], [-6.94, 0.91, 31.27], [-5.68, -3.76, 32.01], [-4.81, -1.39, 32.34], [-2.75, 2.68, 52.67], [-6.22, -0.33, 52.51], [-3.62, 1.39, 52.16], [-5.31, 1.47, 52.2], [-2.88, 0.41, 50.98], [-1.16, 0.09, 50.8], [-3.82, -1.4, 50.82], [-9.03, -4.89, 50.62], [-5.69, 1.4, 49.34], [-3.67, 1.1, 49.15], [-6.27, -0.21, 49.16], [-2.94, 3.05, 48.96], [-9.22, -4.52, 47.73], [-3.86, -1.3, 47.53], [-1.25, 0.02, 47.5], [-3.27, 0.3, 47.33], [-2.77, 2.68, 46.07], [-6.25, -0.33, 45.89], [-3.57, 1.17, 45.87], [-5.28, 1.5, 45.67], [-2.87, 0.42, 44.44], [-1.16, 0.09, 44.24], [-3.85, -1.42, 44.22], [-9.04, -4.89, 44.04], [-5.69, 1.39, 42.79], [-3.67, 1.1, 42.61], [-6.27, -0.22, 42.59], [-2.95, 3.05, 42.39], [-9.21, -4.52, 41.16], [-3.86, -1.3, 40.96], [-1.25, 0.02, 40.94], [-3.27, 0.3, 40.76], [-2.77, 2.68, 39.51], [-6.24, -0.33, 39.35], [-3.57, 1.17, 39.3], [-5.28, 1.52, 39.1], [-2.9, 0.43, 37.86], [-1.19, 0.09, 37.65], [-3.87, -1.41, 37.64], [-9.06, -4.89, 37.52], [-5.71, 1.41, 36.2], [-3.67, 1.17, 36.02], [-6.28, -0.21, 36.02], [-2.94, 3.14, 35.84], [-9.15, -4.45, 34.66], [-3.76, -1.19, 34.43], [-1.19, 0.14, 34.23], [-3.24, 0.41, 34.18], [-4.68, -1.65, 52.67], [-8.15, -4.65, 52.51], [-5.55, -2.93, 52.16], [-7.24, -2.86, 52.2], [-7.7, 2.57, 50.98], [-5.98, 2.25, 50.8], [-8.64, 0.77, 50.82], [-5.18, 3.76, 50.62], [-7.62, -2.93, 49.34], [-5.6, -3.22, 49.15], [-8.2, -4.54, 49.16], [-4.87, -1.27, 48.96], [-5.36, 4.13, 47.73], [-8.68, 0.86, 47.53], [-6.08, 2.18, 47.5], [-8.1, 2.47, 47.33], [-4.7, -1.65, 46.07], [-8.18, -4.66, 45.89], [-5.5, -3.16, 45.87], [-7.21, -2.82, 45.67], [-7.69, 2.59, 44.44], [-5.98, 2.25, 44.24], [-8.67, 0.75, 44.22], [-5.18, 3.76, 44.04], [-7.62, -2.94, 42.79], [-5.59, -3.23, 42.61], [-8.2, -4.54, 42.59], [-4.87, -1.28, 42.39], [-5.36, 4.13, 41.16], [-8.68, 0.86, 40.96], [-6.08, 2.18, 40.94], [-8.1, 2.47, 40.76], [-4.7, -1.65, 39.51], [-8.18, -4.66, 39.34], [-5.5, -3.16, 39.31], [-7.21, -2.83, 39.15], [-7.69, 2.59, 37.88], [-5.98, 2.27, 37.67], [-8.64, 0.73, 37.7], [-5.18, 3.77, 37.47], [-7.53, -2.98, 36.31], [-5.55, -3.24, 36.03], [-8.2, -4.55, 36.09], [-4.9, -1.27, 35.76], [-5.46, 4.07, 34.59], [-8.73, 0.76, 34.57], [-6.25, 2.14, 34.32], [-8.38, 2.36, 34.11], [-9.5, 0.52, 52.67], [-4.29, 4.0, 52.51], [-10.37, -0.77, 52.16], [-3.38, 5.79, 52.2], [-9.63, -1.76, 50.98], [-7.91, -2.07, 50.8], [-1.89, 2.93, 50.82], [-7.1, -0.56, 50.62], [-3.76, 5.72, 49.34], [-10.42, -1.06, 49.15], [-4.34, 4.11, 49.16], [-9.69, 0.89, 48.96], [-7.29, -0.19, 47.73], [-1.93, 3.03, 47.53], [-8.0, -2.15, 47.5], [-10.02, -1.86, 47.33], [-9.52, 0.51, 46.07], [-4.33, 3.99, 45.89], [-10.32, -1.0, 45.87], [-3.35, 5.83, 45.67], [-9.62, -1.74, 44.44], [-7.91, -2.08, 44.24], [-1.92, 2.91, 44.22], [-7.11, -0.57, 44.04], [-3.76, 5.71, 42.79], [-10.42, -1.07, 42.61], [-4.34, 4.11, 42.59], [-9.7, 0.89, 42.39], [-7.29, -0.2, 41.16], [-1.93, 3.03, 40.96], [-8.0, -2.15, 40.94], [-10.02, -1.86, 40.76], [-9.52, 0.51, 39.51], [-4.34, 3.98, 39.32], [-10.32, -1.0, 39.31], [-3.36, 5.81, 39.08], [-9.6, -1.76, 37.91], [-7.88, -2.08, 37.72], [-1.92, 2.9, 37.68], [-7.07, -0.57, 37.51], [-3.81, 5.75, 36.15], [-10.47, -1.12, 36.16], [-4.4, 4.14, 35.97], [-9.75, 0.81, 35.94], [-7.33, -0.22, 34.66], [-1.83, 3.07, 34.5], [-7.81, -2.24, 34.46], [-9.78, -1.86, 34.31]], "relaxed_positions_A": [[-8.68, -5.81, 8.58], [-4.18, 2.06, 7.81], [-8.38, -3.11, 9.18], [-7.37, -0.76, 9.36], [-3.01, 1.39, 10.0], [-10.03, -3.2, 10.82], [-2.91, 5.31, 11.4], [-4.33, 0.8, 12.21], [-8.68, -3.83, 12.7], [-7.41, -1.89, 13.35], [-2.89, 0.06, 13.99], [-1.45, 1.92, 14.48], [-2.89, 3.94, 15.29], [-9.95, -0.6, 15.94], [-8.68, -5.14, 16.58], [-7.23, -3.12, 17.39], [-8.68, -1.25, 17.88], [-1.62, 0.69, 18.53], [-2.89, 2.64, 19.17], [-10.13, -1.99, 19.66], [-8.68, -6.45, 20.47], [-4.16, 1.98, 21.11], [-8.68, -2.56, 21.76], [-7.23, -0.54, 22.57], [-2.89, 1.33, 23.06], [-1.62, 3.27, 23.7], [-2.89, 5.22, 24.35], [-4.34, 0.59, 24.84], [-8.68, -3.87, 25.65], [-7.06, -1.93, 26.29], [-2.89, 0.02, 26.94], [-1.48, 2.07, 27.72], [-2.95, 3.9, 28.3], [-10.32, -0.61, 28.87], [-8.74, -5.19, 29.47], [-4.22, 2.98, 30.17], [-8.63, -0.97, 30.82], [-1.31, 0.51, 31.34], [-3.11, 2.02, 32.52], [-10.2, -0.54, 33.09], [-5.79, 0.68, 8.58], [-7.07, -4.43, 7.81], [-5.49, 3.38, 9.18], [-1.59, -0.76, 9.36], [-8.8, 1.39, 10.0], [-7.14, 3.28, 10.82], [-5.81, -1.18, 11.4], [-10.12, 0.8, 12.21], [-5.79, 2.65, 12.7], [-4.51, 4.6, 13.35], [-8.68, 0.06, 13.99], [-7.23, 1.92, 14.48], [-5.79, -2.54, 15.29], [-4.16, -0.6, 15.94], [-5.79, 1.35, 16.58], [-4.34, 3.37, 17.39], [-2.89, -1.25, 17.88], [-7.41, 0.69, 18.53], [-5.79, -3.85, 19.17], [-4.34, -1.99, 19.66], [-5.79, 0.04, 20.47], [-7.06, -4.51, 21.11], [-5.79, 3.93, 21.76], [-1.45, -0.54, 22.57], [-8.68, 1.33, 23.06], [-4.51, -3.22, 23.7], [-5.79, -1.27, 24.35], [-10.13, 0.59, 24.84], [-5.79, 2.62, 25.65], [-4.16, 4.56, 26.29], [-8.68, 0.02, 26.94], [-7.29, 2.07, 27.71], [-5.98, -2.65, 28.35], [-4.52, -0.75, 28.78], [-5.66, 1.29, 29.28], [-7.46, -3.27, 30.19], [-2.8, -1.44, 30.64], [-6.92, 0.91, 31.28], [-5.66, -3.76, 32.02], [-4.8, -1.38, 32.33], [-2.75, 2.68, 52.69], [-6.21, -0.32, 52.53], [-3.62, 1.4, 52.18], [-5.3, 1.47, 52.22], [-2.87, 0.41, 51.01], [-1.15, 0.1, 50.83], [-3.82, -1.39, 50.85], [-9.03, -4.88, 50.64], [-5.68, 1.4, 49.37], [-3.67, 1.1, 49.17], [-6.26, -0.21, 49.18], [-2.94, 3.06, 48.99], [-9.21, -4.51, 47.75], [-3.85, -1.3, 47.55], [-1.25, 0.02, 47.53], [-3.27, 0.31, 47.35], [-2.77, 2.68, 46.1], [-6.25, -0.33, 45.92], [-3.56, 1.17, 45.89], [-5.28, 1.51, 45.7], [-2.87, 0.43, 44.47], [-1.15, 0.09, 44.27], [-3.84, -1.41, 44.25], [-9.04, -4.89, 44.06], [-5.68, 1.39, 42.81], [-3.66, 1.1, 42.64], [-6.26, -0.21, 42.61], [-2.94, 3.05, 42.42], [-9.21, -4.52, 41.18], [-3.85, -1.3, 40.99], [-1.25, 0.02, 40.96], [-3.27, 0.31, 40.79], [-2.77, 2.68, 39.53], [-6.24, -0.32, 39.37], [-3.57, 1.17, 39.32], [-5.28, 1.52, 39.12], [-2.9, 0.44, 37.88], [-1.18, 0.09, 37.67], [-3.86, -1.4, 37.65], [-9.06, -4.89, 37.53], [-5.71, 1.42, 36.2], [-3.67, 1.18, 36.02], [-6.28, -0.2, 36.03], [-2.93, 3.15, 35.85], [-9.17, -4.45, 34.68], [-3.76, -1.18, 34.44], [-1.2, 0.15, 34.24], [-3.25, 0.42, 34.18], [-4.68, -1.64, 52.69], [-8.14, -4.65, 52.53], [-5.55, -2.93, 52.18], [-7.23, -2.85, 52.22], [-7.69, 2.57, 51.01], [-5.97, 2.26, 50.83], [-8.64, 0.77, 50.85], [-5.17, 3.77, 50.64], [-7.61, -2.92, 49.37], [-5.6, -3.22, 49.17], [-8.19, -4.53, 49.18], [-4.87, -1.27, 48.99], [-5.35, 4.14, 47.75], [-8.67, 0.87, 47.55], [-6.07, 2.18, 47.53], [-8.09, 2.47, 47.35], [-4.7, -1.65, 46.1], [-8.18, -4.66, 45.92], [-5.49, -3.15, 45.89], [-7.21, -2.82, 45.7], [-7.69, 2.59, 44.47], [-5.98, 2.25, 44.27], [-8.66, 0.75, 44.25], [-5.18, 3.76, 44.06], [-7.61, -2.93, 42.81], [-5.59, -3.22, 42.64], [-8.19, -4.54, 42.61], [-4.87, -1.27, 42.42], [-5.35, 4.13, 41.18], [-8.67, 0.87, 40.99], [-6.07, 2.18, 40.96], [-8.09, 2.47, 40.79], [-4.7, -1.65, 39.53], [-8.18, -4.66, 39.36], [-5.49, -3.15, 39.33], [-7.21, -2.82, 39.16], [-7.69, 2.59, 37.89], [-5.98, 2.27, 37.68], [-8.64, 0.73, 37.71], [-5.18, 3.78, 37.48], [-7.53, -2.97, 36.32], [-5.55, -3.23, 36.03], [-8.2, -4.54, 36.1], [-4.89, -1.27, 35.78], [-5.45, 4.08, 34.6], [-8.72, 0.77, 34.58], [-6.23, 2.15, 34.32], [-8.36, 2.37, 34.12], [-9.5, 0.52, 52.69], [-4.28, 4.0, 52.53], [-10.37, -0.76, 52.18], [-3.38, 5.8, 52.22], [-9.62, -1.75, 51.01], [-7.9, -2.07, 50.83], [-1.89, 2.93, 50.85], [-7.1, -0.56, 50.64], [-3.76, 5.73, 49.37], [-10.42, -1.06, 49.17], [-4.34, 4.12, 49.18], [-9.69, 0.9, 48.99], [-7.28, -0.19, 47.75], [-1.92, 3.03, 47.55], [-8.0, -2.14, 47.53], [-10.02, -1.85, 47.35], [-9.52, 0.52, 46.1], [-4.32, 3.99, 45.92], [-10.32, -0.99, 45.89], [-3.35, 5.83, 45.7], [-9.62, -1.73, 44.47], [-7.9, -2.07, 44.27], [-1.91, 2.91, 44.25], [-7.11, -0.56, 44.06], [-3.75, 5.72, 42.81], [-10.41, -1.06, 42.64], [-4.33, 4.11, 42.61], [-9.69, 0.89, 42.42], [-7.28, -0.19, 41.18], [-1.92, 3.03, 40.99], [-8.0, -2.14, 40.96], [-10.02, -1.85, 40.79], [-9.52, 0.52, 39.53], [-4.33, 3.98, 39.34], [-10.32, -1.0, 39.33], [-3.36, 5.82, 39.1], [-9.6, -1.76, 37.92], [-7.88, -2.08, 37.73], [-1.92, 2.91, 37.69], [-7.07, -0.57, 37.52], [-3.81, 5.76, 36.16], [-10.47, -1.12, 36.16], [-4.39, 4.14, 35.98], [-9.75, 0.81, 35.95], [-7.33, -0.22, 34.67], [-1.85, 3.07, 34.47], [-7.82, -2.24, 34.46], [-9.79, -1.85, 34.32]], "largest_force_eV_per_A": 0.044}, "notes_on_the_results": {"warnings": ["r²SCAN all but closes CuInSe₂'s gap, so its edges are less sure.", "The joined cell has rearranged, moving an atom of Se in CuInSe₂ by 1.3 Å, and another search could end elsewhere.", "The crystals have begun to react or mix, and the values include that. These atoms have lost at least half of their shortest bonds to their own crystal, and are bonded to the other: 1 Se of CuInSe₂ (from In to N)."]}, "run_times": ["structure search with the learned potential PET-MAD and D3 (224 atoms): 808 s on 16 vCPUs (AMD EPYC).", "r²SCAN+rVV10 potentials and edges of a bulk crystal in our DFT code, 2 runs (8 to 16 atoms): 6 to 10 s each on 16 vCPUs (AMD EPYC).", "HSE06 band edges of a bulk crystal in our DFT code, 2 runs (8 to 16 atoms): 13 to 16 s each on 16 vCPUs (AMD EPYC).", "r²SCAN+rVV10 relaxation of a slab in our DFT code, 7 runs (80 to 224 atoms): 41 to 674 s each on 16 vCPUs (AMD EPYC, Intel Xeon).", "r²SCAN+rVV10 single point of a slab in our DFT code, 7 runs (80 to 224 atoms): 56 to 578 s each on 16 vCPUs (AMD EPYC, Intel Xeon)."]}